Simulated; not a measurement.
{"series": "Adsorption of fluorinating gases on α-cristobalite SiO₂(101) with 4.9 F per nm²", "what_changes": "the gas", "about": "These values are gathered from the members' own records, and the series may have further members that aren't given here. A pair of members is compared in the methods that have both. The methods disagree on it if two put it in opposite orders, each by more than any stated margin, and it's otherwise too close to tell if one is within that margin. Signs are counted likewise. A percentage is null where the mean size is within the margin. Agreement between methods doesn't show that they're right.", "quantities": [{"quantity": "adsorption energy, in eV", "methods_and_checks": ["Plane-wave PAW DFT, with one adsorbate in a periodic slab's cell. A learned potential proposed the poses, r²SCAN+rVV10 relaxed the best, and the other functionals took its lowest structure, which they relaxed again on metals and left as it was elsewhere, so another form may be lower in them. Each value is for the lowest structure found in which the adsorbate stays whole, counted from the clean slab and the free adsorbate, and is negative for binding. A member that reacted in every start, or in effect in its lowest structure, is missing. Reactions weren't searched for and no barrier was calculated, so a member with no remark on a lower product may be only metastable too. Members can also differ in their cell, as each one's coverage shows, and unlike surfaces in their slab's thickness and in how fully they're ended."], "members": [{"member": "HF", "note": "0.6 per nm²; hydrogen-bonded; its class is unchecked against measurements", "r²SCAN+rVV10": -0.27, "rev-vdW-DF2": -0.19, "RPBE-D3": -0.16, "HSE06-D3": -0.17, "ωB97M-V": -0.22}, {"member": "F2", "note": "0.6 per nm²; no bond to the surface; its class is unchecked against measurements", "r²SCAN+rVV10": -0.19, "rev-vdW-DF2": -0.12, "RPBE-D3": -0.07, "HSE06-D3": -0.07, "ωB97M-V": -0.14}, {"member": "NF3", "note": "0.6 per nm²; no bond to the surface; its class is unchecked against measurements", "r²SCAN+rVV10": -0.24, "rev-vdW-DF2": -0.15, "RPBE-D3": -0.09, "HSE06-D3": -0.13, "ωB97M-V": -0.21}, {"member": "SF6", "note": "0.6 per nm²; no bond to the surface; its class is unchecked against measurements", "r²SCAN+rVV10": -0.28, "rev-vdW-DF2": -0.19, "RPBE-D3": -0.18, "HSE06-D3": -0.23, "ωB97M-V": -0.26}, {"member": "ClF3", "note": "0.6 per nm²; no bond to the surface; its class is unchecked against measurements", "r²SCAN+rVV10": -0.36, "rev-vdW-DF2": -0.27, "RPBE-D3": -0.21, "HSE06-D3": -0.24, "ωB97M-V": -0.31}, {"member": "XeF2", "note": "0.6 per nm²; no bond to the surface; its class is unchecked against measurements", "r²SCAN+rVV10": -0.38, "rev-vdW-DF2": -0.28, "RPBE-D3": -0.24, "HSE06-D3": -0.34, "ωB97M-V": -0.37}], "agreement": {"margin": 0.05, "all methods": {"on_each_member's_sign": {"agree": 6, "disagree": 0}, "on_each_pair's_order": {"agree": 8, "disagree": 0, "too_close_to_tell": 7}}, "rev-vdW-DF2 against r²SCAN+rVV10": {"on_each_member's_sign": {"agree": 6, "disagree": 0}, "on_each_pair's_order": {"agree": 10, "disagree": 0, "too_close_to_tell": 5}, "mean_difference": 0.0867, "mean_absolute_difference_as_percent_of_the_mean_size": 30.2, "mean_absolute_difference_in_changes_between_members_as_percent_of_their_mean_size": 13.6}, "RPBE-D3 against r²SCAN+rVV10": {"on_each_member's_sign": {"agree": 6, "disagree": 0}, "on_each_pair's_order": {"agree": 8, "disagree": 0, "too_close_to_tell": 7}, "mean_difference": 0.128, "mean_absolute_difference_as_percent_of_the_mean_size": 44.8, "mean_absolute_difference_in_changes_between_members_as_percent_of_their_mean_size": 29.5}, "HSE06-D3 against r²SCAN+rVV10": {"on_each_member's_sign": {"agree": 6, "disagree": 0}, "on_each_pair's_order": {"agree": 9, "disagree": 0, "too_close_to_tell": 6}, "mean_difference": 0.09, "mean_absolute_difference_as_percent_of_the_mean_size": 31.4, "mean_absolute_difference_in_changes_between_members_as_percent_of_their_mean_size": 47.0}, "ωB97M-V against r²SCAN+rVV10": {"on_each_member's_sign": {"agree": 6, "disagree": 0}, "on_each_pair's_order": {"agree": 9, "disagree": 0, "too_close_to_tell": 6}, "mean_difference": 0.035, "mean_absolute_difference_as_percent_of_the_mean_size": 12.2, "mean_absolute_difference_in_changes_between_members_as_percent_of_their_mean_size": 23.5}}}]}